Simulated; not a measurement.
{"material": "amorphous Ge₃₆Ga₁₃Te₄₀.₈Se₁₀.₂", "family": "chalcogenide glasses", "design": {"Ge": 36, "As": 0, "Sb": 0, "Si": 0, "Ga": 13, "chalcogens": {"Te": 80, "Se": 20}}, "nominal_atomic_percent": {"Ge": 36, "Ga": 13, "Te": 40.8, "Se": 10.2}, "method": "One small cell of this glass, which a learned potential quenched from the melt. r²SCAN-D3 in the DFT code relaxed the atoms without spin, in a cell whose volume the potential had set, and HSE06 was run on the result. A gap lies between a cell's highest filled and lowest empty levels at Γ. The gap without tail states leaves about four orbitals per hundred atoms out of each band. The formation energy is from the elements' crystals, with no correction. The quench is many orders of magnitude faster than any real melt's, and the glass has no hydrogen or pores, so a deposited film may be denser or lighter. This composition may crystallise or unmix when it is really melted. In tests r²SCAN-D3 lowered the potential's resting cells by 20 to 75 meV/atom, so the potential's structures are approximate.", "check_against_measurements": "None of these values has been checked against measurements.", "atoms_in_the_cell": {"Ga": 10, "Ge": 28, "Se": 8, "Te": 32}, "shows_crystalline_order": false, "formation_energy_ev_per_atom": -0.083, "r2scan_gap_ev": 0.671, "r2scan_gap_without_tail_states_ev": 1.268, "hse06_gap_ev": 0.893, "hse06_gap_without_tail_states_ev": 1.6, "relaxation": {"converged": true, "steps": 12, "energy_change_ev": -2.239, "largest_force_left_ev_per_angstrom": 0.042}, "structure_from_the_learned_potential": {"cubic_cell_side_angstrom": 13.366, "positions_angstrom": {"Ga": [[9.487, 6.571, 8.713], [3.087, 5.526, 0.977], [9.61, 7.333, 5.579], [12.628, 4.226, 9.695], [10.845, 0.667, 6.514], [7.41, 12.922, 5.613], [7.944, 13.294, 9.369], [6.879, 12.716, 1.453], [5.46, 2.512, 10.832], [1.373, 3.29, 6.497]], "Ge": [[5.271, 7.442, 3.253], [8.693, 10.149, 8.104], [1.929, 8.955, 7.541], [13.26, 13.236, 7.084], [13.21, 12.549, 3.114], [5.73, 8.213, 5.561], [3.349, 5.39, 10.742], [4.653, 1.081, 3.588], [2.544, 10.129, 1.62], [8.771, 2.53, 2.814], [6.311, 6.8, 7.591], [1.249, 9.4, 12.963], [5.17, 4.022, 0.925], [12.791, 1.717, 3.056], [1.724, 9.073, 3.77], [4.89, 9.205, 1.421], [13.072, 7.644, 0.546], [1.855, 0.621, 10.475], [12.756, 8.314, 2.936], [2.262, 10.18, 10.76], [0.615, 6.565, 7.494], [10.332, 10.537, 0.339], [9.864, 2.721, 10.653], [4.56, 5.208, 8.494], [12.442, 2.649, 0.595], [11.948, 9.693, 10.503], [9.302, 6.592, 1.866], [8.388, 2.325, 12.676]], "Se": [[10.415, 5.123, 10.428], [6.765, 0.535, 11.423], [2.806, 5.306, 6.808], [5.379, 1.422, 1.229], [0.682, 11.886, 5.253], [12.576, 4.111, 7.285], [8.321, 5.538, 6.776], [9.655, 12.159, 5.616]], "Te": [[10.628, 7.856, 12.934], [3.687, 9.978, 5.726], [2.2, 12.689, 1.784], [3.758, 12.216, 11.242], [4.048, 7.464, 12.851], [11.31, 6.261, 3.856], [6.657, 10.535, 0.033], [6.66, 5.236, 2.819], [12.769, 11.345, 12.649], [9.343, 0.234, 1.42], [9.811, 11.533, 10.116], [3.013, 2.79, 11.739], [6.284, 11.996, 7.81], [11.211, 10.413, 2.943], [9.154, 1.947, 8.186], [0.499, 10.962, 8.804], [5.438, 2.777, 8.269], [2.755, 6.571, 3.418], [6.909, 2.037, 5.011], [0.539, 5.1, 0.382], [7.516, 8.078, 9.647], [3.79, 8.579, 9.356], [2.231, 1.142, 7.749], [5.838, 11.862, 3.719], [8.008, 9.137, 4.612], [10.16, 4.127, 0.794], [1.599, 2.854, 3.925], [11.129, 8.263, 7.551], [10.855, 2.581, 4.624], [6.692, 4.491, 12.072], [12.407, 1.957, 11.009], [0.82, 6.265, 10.258]]}}, "structure_relaxed_by_dft": {"cubic_cell_side_angstrom": 13.366, "positions_angstrom": {"Ga": [[9.454, 6.6, 8.596], [3.176, 5.767, 0.722], [9.5, 7.501, 5.522], [12.774, 4.21, 9.442], [10.99, 0.717, 6.583], [7.455, 13.008, 5.742], [8.055, 13.346, 9.505], [6.967, 12.616, 1.814], [5.477, 2.574, 10.83], [1.487, 3.022, 6.295]], "Ge": [[5.035, 7.37, 3.412], [8.635, 10.289, 7.789], [1.851, 9.07, 7.45], [13.319, 13.055, 7.123], [13.117, 12.348, 3.494], [5.56, 8.199, 5.667], [3.339, 5.721, 10.524], [4.836, 1.859, 3.966], [2.307, 9.934, 2.036], [8.728, 2.471, 2.857], [6.174, 6.658, 7.541], [1.226, 9.558, 13.171], [5.199, 4.188, 0.914], [12.568, 1.419, 2.822], [1.509, 8.637, 4.088], [4.678, 9.195, 1.688], [13.003, 7.754, 0.438], [1.92, 0.417, 10.441], [12.706, 8.131, 2.862], [2.25, 10.046, 10.922], [0.738, 6.412, 6.798], [10.251, 10.597, 0.377], [9.944, 2.827, 10.84], [4.402, 5.019, 8.343], [13.171, 2.958, 0.337], [11.898, 10.03, 10.529], [9.357, 6.215, 1.25], [8.309, 2.358, 12.904]], "Se": [[10.594, 5.157, 10.248], [6.809, 0.649, 11.506], [2.972, 5.034, 6.393], [5.378, 1.804, 1.498], [0.167, 11.221, 5.587], [12.693, 3.782, 7.085], [8.276, 5.604, 6.628], [9.717, 12.128, 5.863]], "Te": [[10.595, 7.988, 12.786], [3.782, 10.106, 5.886], [2.062, 12.485, 2.268], [3.671, 12.14, 11.574], [4.388, 7.747, 12.917], [10.905, 6.325, 3.586], [6.67, 10.432, 0.518], [6.575, 5.302, 2.917], [12.686, 11.463, 12.741], [9.336, 0.139, 1.543], [9.448, 11.231, 10.366], [2.983, 2.85, 11.493], [6.344, 12.076, 7.971], [11.279, 10.347, 2.915], [9.33, 1.978, 8.349], [0.543, 11.308, 9.161], [5.597, 2.747, 8.249], [2.644, 6.239, 3.273], [7.349, 2.186, 5.179], [0.754, 5.479, 13.029], [7.361, 7.925, 9.495], [3.778, 8.554, 9.291], [2.348, 0.868, 7.481], [5.496, 12.487, 3.942], [7.78, 9.334, 4.84], [10.669, 3.896, 0.687], [1.463, 2.525, 3.705], [11.19, 8.199, 7.457], [10.871, 2.518, 4.542], [6.699, 4.614, 12.095], [12.524, 2.051, 10.969], [0.894, 6.344, 9.551]]}}, "run_times": ["a learned potential's quench at 0.5 K/ps in LAMMPS, 4 melts to a run, 4 runs (399 to 400 atoms): 5,098 to 5,208 s each on 4 vCPUs (AMD EPYC).", "a learned potential's quench of 6 small cells in LAMMPS (78 atoms): 213 s on 4 vCPUs (AMD EPYC).", "r²SCAN-D3 relaxation, 6 runs (78 to 79 atoms): 127 to 417 s each on 16 vCPUs (AMD EPYC, Intel Xeon).", "r²SCAN-D3 single point, 6 runs (78 to 79 atoms): 8 to 15 s each on 16 vCPUs (AMD EPYC, Intel Xeon).", "HSE06 single point, 6 runs (78 to 79 atoms): 26 to 72 s each on 16 vCPUs (AMD EPYC, Intel Xeon)."]}